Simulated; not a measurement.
{"formula": "Ti10Si3Sb3", "space_group": "P-62m", "property": "orbital make-up of the electronic states", "method": {"name": "r²SCAN, with Löwdin's projections of the states", "program": "our DFT code", "known_error": "In our tests on 61 crystals, our DFT code and VASP agreed within 0.05 eV on a centre and 1 point on a share nine times in ten, but another choice of orbitals often changes a share by 10 to 60% of itself, and typically moves a centre by 0.1 eV, or by 0.3 for an early metal's d and 0.7 for a metal's p."}, "notes": ["Our DFT code projects the states on free atoms' orbitals, made orthogonal by Löwdin's method, and our own script averages over energy, so counts and shares are approximate.", "A shell's centre is the mean energy of the middle 80% of its filled states, over all its element's atoms, and its marks are the means around their 10% and 90% points. Its count includes its share of the bonds, so a formally empty shell has one too.", "Energies are from the Fermi level, and states are counted down to −17 eV. A shell may have gaps between its marks, so its centre is a mean and needn't be a level. Weight in a distant band can pull a mark far out, and the centre too.", "Densities of states are of both spins, and are converged to about 5%, except beside narrow peaks and in dips. Those at the Fermi level are averaged over about 0.1 eV, so beside a steep edge they take in its tail.", "The rest of the states lies in shells that aren't named, such as most elements' outer s, or in no orbital, as between the atoms. Most metals' empty p shells aren't projected on, so their neighbours' counts and shares take in part of that weight.", "These states are calculated without spin–orbit coupling, which would split Sb 5p."], "values": {"filled_shells": {"Ti 3d": {"electrons_per_atom": 3.0, "centre_eV": -1.71, "lower_mark_eV": -4.9, "upper_mark_eV": -0.3}, "Si 3p": {"electrons_per_atom": 3.2, "centre_eV": -3.17, "lower_mark_eV": -5.6, "upper_mark_eV": -1.8}, "Sb 5s": {"electrons_per_atom": 1.5, "centre_eV": -10.79, "lower_mark_eV": -11.7, "upper_mark_eV": -7.0}, "Sb 5p": {"electrons_per_atom": 3.7, "centre_eV": -4.15, "lower_mark_eV": -6.3, "upper_mark_eV": -2.1}}, "states_at_the_fermi_level_per_eV_per_atom": 0.76, "mean_states_per_eV_per_atom_in_ranges_from_the_fermi_level": {"−1.5 to 0 eV": 0.78, "−0.3 to 0 eV": 0.65, "0 to 0.3 eV": 1.03, "0 to 1.5 eV": 1.01}, "shares_at_the_fermi_level_percent": {"Ti 3d": 90, "Si 3p": 2, "Sb 5p": 1, "the rest": 7}, "states_at_the_fermi_level_per_eV_per_atom_of_its_element": {"Ti 3d": 1.09, "Si 3p": 0.069, "Sb 5s": 0.008, "Sb 5p": 0.057}}, "structure": {"cell": {"a": 7.727, "c": 5.267}, "sites": [["Ti", "3f", 0.2545, 0, 0], ["Ti", "3g", 0.7622, 0, 0.5], ["Ti", "4h", "1/3", "2/3", 0.2361], ["Si", "3f", 0.6166, 0, 0], ["Sb", "3g", 0.3996, 0, 0.5]], "relaxed_in": "r²SCAN", "starting_structure": "a guess, made by putting other elements into a structure that a learned potential had relaxed, and scaling its cell"}, "ground_state": {"method": "r²SCAN", "program": "our DFT code", "energy_above_hull_meV_per_atom": 90, "magnetic_order": "none"}, "notes_on_the_results": {"notes": ["Within 1.5 eV of the Fermi level the density of states, per eV and atom and averaged over about 0.1 eV, is highest (1.61) at +1.45 eV. Within 1.5 eV of the Fermi level it is lowest (0.45) at the lower end of that range."]}, "run_times": {"this_property": ["Our DFT code, r²SCAN single point with density of states (16 atoms, 252 k-points, 1,300-point k-mesh for the density of states): 38 s on 16 vCPUs (AMD EPYC)."]}}